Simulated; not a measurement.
{"material": "Fm-3m AgCl(110) on C2/m Sb₂AsS₂(20-1)", "family": "junctions of semiconductors and insulators", "design": {"substrate": "Sb2AsS2", "film": "AgCl", "fit": 1}, "method": "One abrupt interface between two stoichiometric slabs in vacuum, at 0 K, with the film strained to the substrate. Indices are on the axes of each space group's standard setting. Each crystal was relaxed beforehand in r²SCAN+rVV10 in VASP. The learned potential PET-MAD ranked its faces and endings, and with D3 chose the arrangement, and but for magnetic metals and some other magnets set the film's thinning and inner displacements and each slab's far face, which DFT holds as they are. r²SCAN+rVV10 in our DFT code (PAW, 480 eV, dipole correction) relaxed up to 6 Å on each side of the interface, and the same atoms of each slab alone, for up to three pairs of endings. The values are those of the pair with the highest work of separation less the cost of its two cuts, which is the potential's less what the bare slabs gain in DFT. Band edges are those of the unstrained bulk crystals in HSE06, plus any spin–orbit shift from r²SCAN in VASP, lined up by the atoms' potentials in each slab's middle, and followed to the interface along any field there.", "check_against_measurements": {"summary": "The valence offsets were compared with published measurements on 103 pairs, whatever face was measured, and the conduction offsets on 40, many of them derived from measured gaps. They were 0.91 and 0.93 eV off (root mean square). Half of the valence offsets were within 0.38 eV, but 19 missed by over 1 eV, and the worst by 3.9 eV. Sorted afterwards, those with a face that is said to be made neutral by a partly filled plane, or with a warning of a field, did no better than predicting no change, and those with a gap of over 6 eV were about 1.2 eV off. The work and the dipole are unchecked. About a fifth of the library was added after this comparison: most of its magnets, ordered alloys and semimetals, every crystal of over 24 atoms, and those with Pr, Nd or a noble gas.", "properties": {"valence offset": {"bar": "missed, with a mean error in a change of 0.92 eV, against a bar of 0.35 and 1.76 for predicting no change", "least_change_taken_as_resolved": "0.95 eV"}, "conduction offset": {"bar": "missed, with a mean error in a change of 0.70 eV, against a bar of 0.35 and 1.42 for predicting no change", "least_change_taken_as_resolved": "0.95 eV"}}}, "known_limit": "Our DFT code often warns that a k-mesh, which is shifted off Γ, lacks the crystal's symmetry. For 107 bulk crystals with that warning, the HSE06 gaps were within 0.1 eV of VASP's. Its effect on the slabs is untested.", "warnings": ["Nothing tests how far the two crystals would react in time, or whether this interface could be grown. Other faces, endings or oxygen contents can give very different values."], "caution": "Some of these results are doubtful; see the notes after them.", "substrate": {"formula": "Sb2AsS2", "space_group": "C2/m", "lattice_lengths_A": [10.871, 3.943, 12.561], "face": "(20-1)", "cells_in_the_ending": 1, "outer_planes_before_relaxing": "Sb₂AsS, S at 0.5 Å, SbAsS₂ at 2.6 Å, Sb at 2.9 Å", "on_the_relaxed_bare_face": "each element's outermost atom lies at a depth of 0.0 Å for Sb, 0.2 Å for As and 0.2 Å for S", "hse06_gap_eV": 0.61, "r2scan_rvv10_gap_without_spin_orbit_coupling_eV": 0.35, "spin_orbit_coupling_included": true, "bare_ionisation_energy_eV": 4.53, "bare_electron_affinity_eV": 3.92}, "film": {"formula": "AgCl", "space_group": "Fm-3m", "lattice_lengths_A": [5.502, 5.502, 5.502], "face": "(110)", "cells_in_the_ending": 1, "outer_planes_before_relaxing": "AgCl, AgCl at 1.9 Å", "on_the_relaxed_bare_face": "each element's outermost atom lies at a depth of 0.0 Å for Cl and 0.5 Å for Ag", "note": "The lattice lengths are the unstrained crystal's, and the bare levels the strained film's.", "hse06_gap_eV": 2.36, "r2scan_rvv10_gap_without_spin_orbit_coupling_eV": 1.42, "spin_orbit_coupling_included": true, "bare_ionisation_energy_eV": 7.0, "bare_electron_affinity_eV": 4.64}, "fit": "4 cells of AgCl(110) on 2 of Sb₂AsS₂(20-1), with [1-10] along [010], in 90.2 Å² and 196 atoms; the film is strained by +3.9% and +1.4% in the plane and −3.4% along its normal", "values": {"valence_offset_eV": -1.01, "conduction_offset_eV": 0.74, "work_of_separation_J_per_m2": 0.54, "shortest_distance_across_A": 2.59, "interface_dipole_eV": 1.46, "alignment": "straddling (type I), with the lower conduction edge in Sb₂AsS₂ and the higher valence edge in Sb₂AsS₂"}, "standard_errors": {}, "definitions": {"valence_offset_eV": "The film's valence edge less the substrate's.", "conduction_offset_eV": "The film's conduction edge less the substrate's.", "work_of_separation_J_per_m2": "The energy to part the interface into two relaxed slabs, with the film still strained.", "shortest_distance_across_A": "The shortest distance between an atom of the substrate and one of the film.", "interface_dipole_eV": "How far joining raises the film's levels against the substrate's, from where a common vacuum level puts them."}, "search": ["the learned potential PET-MAD, with D3's dispersion, relaxed 32 placings, and has a work of separation of 0.57 J/m² for this one", "Sb₂AsS₂ ends, before relaxing and in one cell of its face, in Sb₂AsS, S at 0.5 Å, SbAsS₂ at 2.6 Å, Sb at 2.9 Å", "AgCl ends, before relaxing and in one cell of its face, in AgCl, AgCl at 1.9 Å"], "other_endings": [], "bonding": "shortest distance across 2.59 Å (Ag–S, the film's atom first); contacts within 1.17 times their covalent radii and 0.7 Å of both atoms' shortest: Ag–S 4.4 per nm² at 2.59–2.81 Å, Ag–As 1.1 per nm² at 2.69 Å, Ag–Sb 1.1 per nm² at 2.86 Å", "structure": {"cell_A": [[3.943, 0.0, 0.0], [0.0, 22.874, 0.0], [0.0, 0.0, 61.44]], "symbols": "Sb S As Sb S S Sb As S Sb Sb S As Sb S S Sb As S Sb Sb S As Sb S S Sb As S Sb Sb S As Sb S S Sb As S Sb Sb S As Sb S S Sb As S Sb Sb S As Sb S S Sb As S Sb Sb S As Sb S S Sb As S Sb Sb S As Sb S S Sb As S Sb Sb S As Sb S S Sb As S Sb Sb S As Sb S S Sb As S Sb Ag Cl Ag Cl Ag Cl Ag Cl Ag Cl Ag Cl Ag Cl Ag Cl Ag Cl Ag Cl Ag Cl Ag Cl Ag Cl Ag Cl Ag Cl Ag Cl Ag Cl Ag Cl Ag Cl Ag Cl Ag Cl Ag Cl Ag Cl Ag Cl Ag Cl Ag Cl Ag Cl Ag Cl Ag Cl Ag Cl Ag Cl Ag Cl Ag Cl Ag Cl Ag Cl Ag Cl Ag Cl Ag Cl Ag Cl Ag Cl Ag Cl Ag Cl Ag Cl Ag Cl Ag Cl Ag Cl Ag Cl Ag Cl", "substrate_atoms": 100, "positions_from_the_learned_potential_A": [[1.97, 3.24, 6.95], [0.0, 0.34, 7.13], [3.94, 5.05, 7.15], [0.0, 9.79, 7.14], [1.97, 7.94, 7.39], [1.97, 2.51, 9.3], [3.94, 0.66, 9.54], [3.94, 5.41, 9.54], [0.0, 10.1, 9.57], [1.97, 7.23, 9.77], [0.0, 3.34, 12.32], [1.97, 0.44, 12.56], [1.97, 5.16, 12.57], [1.97, 9.87, 12.58], [3.94, 8.03, 12.84], [3.94, 2.62, 14.72], [1.97, 0.78, 14.98], [1.97, 5.49, 14.99], [1.97, 10.21, 15.0], [3.94, 7.31, 15.24], [1.97, 3.45, 17.76], [0.0, 0.55, 18.0], [3.94, 5.27, 18.01], [3.94, 9.98, 18.01], [1.97, 8.14, 18.27], [1.97, 2.74, 20.16], [3.94, 0.89, 20.42], [3.94, 5.6, 20.42], [3.94, 10.32, 20.43], [1.97, 7.43, 20.67], [0.0, 3.56, 23.19], [1.97, 0.66, 23.43], [1.97, 5.38, 23.44], [1.97, 10.1, 23.45], [3.94, 8.25, 23.71], [3.94, 2.85, 25.59], [1.97, 1.0, 25.85], [1.97, 5.72, 25.86], [1.97, 10.43, 25.87], [3.94, 7.54, 26.11], [1.91, 3.75, 28.63], [3.9, 0.75, 28.86], [3.89, 5.56, 28.89], [0.13, 10.18, 28.81], [2.01, 8.38, 29.1], [1.92, 2.93, 31.05], [3.92, 1.06, 31.31], [3.93, 5.83, 31.31], [0.06, 10.56, 31.26], [1.95, 7.64, 31.53], [3.94, 14.67, 6.95], [1.97, 11.78, 7.13], [1.97, 16.48, 7.15], [1.97, 21.23, 7.14], [0.0, 19.38, 7.39], [0.0, 13.94, 9.3], [1.97, 12.09, 9.54], [1.97, 16.85, 9.54], [1.98, 21.53, 9.57], [3.94, 18.67, 9.77], [1.97, 14.77, 12.32], [0.0, 11.88, 12.56], [3.94, 16.59, 12.57], [3.94, 21.31, 12.58], [1.97, 19.46, 12.84], [1.97, 14.06, 14.72], [3.94, 12.22, 14.98], [3.94, 16.93, 14.99], [3.94, 21.65, 15.0], [1.97, 18.75, 15.24], [0.0, 14.88, 17.76], [1.97, 11.99, 18.0], [1.97, 16.71, 18.01], [1.97, 21.42, 18.01], [3.94, 19.57, 18.27], [3.94, 14.17, 20.16], [1.97, 12.33, 20.42], [1.97, 17.04, 20.42], [1.97, 21.76, 20.43], [3.94, 18.86, 20.67], [1.97, 15.0, 23.19], [0.0, 12.1, 23.43], [3.94, 16.82, 23.44], [3.94, 21.53, 23.45], [1.97, 19.69, 23.71], [1.97, 14.29, 25.59], [3.94, 12.44, 25.85], [3.94, 17.15, 25.86], [3.94, 21.87, 25.87], [1.97, 18.98, 26.11], [0.05, 15.11, 28.64], [2.0, 12.21, 28.76], [2.02, 16.92, 28.85], [1.84, 21.62, 28.81], [3.88, 19.78, 29.08], [0.06, 14.42, 31.07], [1.94, 12.51, 31.21], [1.97, 17.31, 31.25], [1.92, 21.97, 31.26], [0.01, 19.13, 31.48], [3.42, 17.46, 54.18], [3.43, 20.32, 54.49], [1.46, 20.32, 52.68], [1.45, 17.46, 52.47], [3.42, 17.45, 50.58], [3.43, 20.31, 50.66], [1.45, 20.31, 48.75], [1.45, 17.45, 48.75], [3.43, 17.45, 46.87], [3.43, 20.31, 46.87], [1.45, 20.31, 44.99], [1.45, 17.45, 44.99], [3.43, 17.45, 43.11], [3.43, 20.31, 43.11], [1.45, 20.31, 41.23], [1.45, 17.45, 41.23], [3.43, 17.45, 39.35], [3.43, 20.31, 39.35], [1.48, 20.3, 37.34], [1.44, 17.31, 37.56], [3.43, 18.25, 35.97], [3.48, 21.02, 35.53], [1.47, 21.03, 33.61], [1.49, 18.37, 34.19], [3.42, 11.74, 54.18], [3.43, 14.6, 54.49], [1.46, 14.6, 52.68], [1.45, 11.74, 52.47], [3.42, 11.73, 50.58], [3.43, 14.59, 50.66], [1.45, 14.59, 48.75], [1.45, 11.73, 48.75], [3.43, 11.73, 46.87], [3.43, 14.59, 46.87], [1.45, 14.59, 44.99], [1.45, 11.73, 44.99], [3.43, 11.73, 43.11], [3.43, 14.59, 43.11], [1.45, 14.59, 41.23], [1.45, 11.73, 41.23], [3.43, 11.73, 39.35], [3.43, 14.59, 39.35], [1.27, 14.56, 37.18], [1.44, 11.8, 37.53], [3.2, 12.7, 35.8], [3.27, 15.31, 35.1], [1.19, 15.61, 33.21], [1.13, 12.27, 34.07], [3.42, 6.02, 54.18], [3.43, 8.89, 54.49], [1.46, 8.88, 52.68], [1.45, 6.02, 52.47], [3.42, 6.01, 50.58], [3.43, 8.88, 50.66], [1.45, 8.87, 48.75], [1.45, 6.01, 48.75], [3.43, 6.01, 46.87], [3.43, 8.87, 46.87], [1.45, 8.87, 44.99], [1.45, 6.01, 44.99], [3.43, 6.01, 43.11], [3.43, 8.87, 43.11], [1.45, 8.87, 41.23], [1.45, 6.01, 41.23], [3.43, 6.01, 39.35], [3.43, 8.87, 39.35], [1.37, 8.9, 37.31], [1.49, 6.11, 37.59], [3.56, 6.69, 35.82], [3.28, 9.38, 35.38], [1.29, 9.6, 33.51], [1.65, 6.32, 34.09], [3.42, 0.31, 54.18], [3.43, 3.17, 54.49], [1.46, 3.16, 52.68], [1.45, 0.3, 52.47], [3.42, 0.29, 50.58], [3.43, 3.16, 50.66], [1.45, 3.15, 48.75], [1.45, 0.29, 48.75], [3.43, 0.29, 46.87], [3.43, 3.15, 46.87], [1.45, 3.15, 44.99], [1.45, 0.29, 44.99], [3.43, 0.29, 43.11], [3.43, 3.15, 43.11], [1.45, 3.15, 41.23], [1.45, 0.29, 41.23], [3.43, 0.29, 39.35], [3.43, 3.15, 39.35], [1.55, 3.16, 37.31], [1.48, 0.35, 37.59], [3.55, 1.03, 35.83], [3.58, 3.7, 35.47], [1.56, 3.77, 33.44], [1.67, 0.95, 33.99]], "relaxed_positions_A": [[1.97, 3.24, 6.95], [0.0, 0.34, 7.13], [3.94, 5.05, 7.15], [0.0, 9.79, 7.14], [1.97, 7.94, 7.39], [1.97, 2.51, 9.3], [3.94, 0.66, 9.54], [3.94, 5.41, 9.54], [0.0, 10.1, 9.57], [1.97, 7.23, 9.77], [0.0, 3.34, 12.32], [1.97, 0.44, 12.56], [1.97, 5.16, 12.57], [1.97, 9.87, 12.58], [3.94, 8.03, 12.84], [3.94, 2.62, 14.72], [1.97, 0.78, 14.98], [1.97, 5.49, 14.99], [1.97, 10.21, 15.0], [3.94, 7.31, 15.24], [1.97, 3.45, 17.76], [0.0, 0.55, 18.0], [3.94, 5.27, 18.01], [3.94, 9.98, 18.01], [1.97, 8.14, 18.27], [1.97, 2.74, 20.16], [3.94, 0.89, 20.42], [3.94, 5.6, 20.42], [3.94, 10.32, 20.43], [1.97, 7.43, 20.67], [0.0, 3.56, 23.19], [1.97, 0.66, 23.43], [1.97, 5.38, 23.44], [1.97, 10.1, 23.45], [3.94, 8.25, 23.71], [3.94, 2.85, 25.59], [1.97, 1.0, 25.85], [1.97, 5.72, 25.86], [1.97, 10.43, 25.87], [3.94, 7.54, 26.11], [1.9, 3.76, 28.66], [3.89, 0.75, 28.86], [3.87, 5.58, 28.9], [0.08, 10.21, 28.84], [1.98, 8.38, 29.15], [1.91, 2.93, 31.06], [3.94, 1.05, 31.31], [3.89, 5.82, 31.32], [0.0, 10.57, 31.28], [1.92, 7.63, 31.56], [3.94, 14.67, 6.95], [1.97, 11.78, 7.13], [1.97, 16.48, 7.15], [1.97, 21.23, 7.14], [0.0, 19.38, 7.39], [0.0, 13.94, 9.3], [1.97, 12.09, 9.54], [1.97, 16.85, 9.54], [1.98, 21.53, 9.57], [3.94, 18.67, 9.77], [1.97, 14.77, 12.32], [0.0, 11.88, 12.56], [3.94, 16.59, 12.57], [3.94, 21.31, 12.58], [1.97, 19.46, 12.84], [1.97, 14.06, 14.72], [3.94, 12.22, 14.98], [3.94, 16.93, 14.99], [3.94, 21.65, 15.0], [1.97, 18.75, 15.24], [0.0, 14.88, 17.76], [1.97, 11.99, 18.0], [1.97, 16.71, 18.01], [1.97, 21.42, 18.01], [3.94, 19.57, 18.27], [3.94, 14.17, 20.16], [1.97, 12.33, 20.42], [1.97, 17.04, 20.42], [1.97, 21.76, 20.43], [3.94, 18.86, 20.67], [1.97, 15.0, 23.19], [0.0, 12.1, 23.43], [3.94, 16.82, 23.44], [3.94, 21.53, 23.45], [1.97, 19.69, 23.71], [1.97, 14.29, 25.59], [3.94, 12.44, 25.85], [3.94, 17.15, 25.86], [3.94, 21.87, 25.87], [1.97, 18.98, 26.11], [0.02, 15.11, 28.67], [1.95, 12.21, 28.78], [1.99, 16.94, 28.85], [1.82, 21.64, 28.82], [3.88, 19.78, 29.08], [0.01, 14.42, 31.08], [1.87, 12.51, 31.23], [1.96, 17.31, 31.25], [1.91, 21.96, 31.26], [-0.02, 19.12, 31.48], [3.46, 17.5, 54.18], [3.47, 20.37, 54.5], [1.49, 20.36, 52.69], [1.49, 17.5, 52.48], [3.46, 17.49, 50.59], [3.46, 20.36, 50.66], [1.49, 20.35, 48.75], [1.49, 17.49, 48.75], [3.46, 17.49, 46.87], [3.46, 20.35, 46.87], [1.49, 20.35, 44.99], [1.49, 17.49, 44.99], [3.46, 17.49, 43.11], [3.46, 20.35, 43.11], [1.49, 20.35, 41.23], [1.49, 17.49, 41.23], [3.46, 17.49, 39.35], [3.46, 20.35, 39.35], [1.52, 20.42, 37.43], [1.47, 17.32, 37.55], [3.46, 18.22, 35.96], [3.51, 21.0, 35.64], [1.53, 21.08, 33.72], [1.51, 18.45, 34.2], [3.46, 11.78, 54.18], [3.47, 14.65, 54.5], [1.49, 14.64, 52.69], [1.49, 11.78, 52.48], [3.46, 11.77, 50.59], [3.46, 14.64, 50.66], [1.49, 14.63, 48.75], [1.49, 11.77, 48.75], [3.46, 11.77, 46.87], [3.46, 14.63, 46.87], [1.49, 14.63, 44.99], [1.49, 11.77, 44.99], [3.46, 11.77, 43.11], [3.46, 14.63, 43.11], [1.49, 14.63, 41.23], [1.49, 11.77, 41.23], [3.46, 11.77, 39.35], [3.46, 14.63, 39.35], [1.34, 14.62, 37.24], [1.47, 11.88, 37.54], [3.22, 12.75, 35.8], [3.29, 15.31, 35.06], [1.29, 15.6, 33.21], [1.15, 12.24, 34.1], [3.46, 6.07, 54.18], [3.47, 8.93, 54.5], [1.49, 8.92, 52.69], [1.49, 6.07, 52.48], [3.46, 6.05, 50.59], [3.46, 8.92, 50.66], [1.49, 8.91, 48.75], [1.49, 6.05, 48.75], [3.46, 6.05, 46.87], [3.46, 8.91, 46.87], [1.49, 8.91, 44.99], [1.49, 6.05, 44.99], [3.46, 6.05, 43.11], [3.46, 8.91, 43.11], [1.49, 8.91, 41.23], [1.49, 6.05, 41.23], [3.46, 6.05, 39.35], [3.46, 8.91, 39.35], [1.42, 9.02, 37.37], [1.52, 6.19, 37.59], [3.58, 6.6, 35.79], [3.33, 9.3, 35.42], [1.36, 9.6, 33.55], [1.65, 6.21, 34.08], [3.46, 0.35, 54.18], [3.47, 3.21, 54.5], [1.49, 3.2, 52.69], [1.49, 0.35, 52.48], [3.46, 0.34, 50.59], [3.46, 3.2, 50.66], [1.49, 3.19, 48.75], [1.49, 0.34, 48.75], [3.46, 0.34, 46.87], [3.46, 3.19, 46.87], [1.49, 3.19, 44.99], [1.49, 0.34, 44.99], [3.46, 0.34, 43.11], [3.46, 3.19, 43.11], [1.49, 3.19, 41.23], [1.49, 0.34, 41.23], [3.46, 0.34, 39.35], [3.46, 3.19, 39.35], [1.58, 3.31, 37.41], [1.52, 0.45, 37.6], [3.56, 0.94, 35.82], [3.62, 3.61, 35.54], [1.65, 3.68, 33.53], [1.66, 0.93, 33.98]], "largest_force_eV_per_A": 0.025}, "notes_on_the_results": {"warnings": ["Alone, the slab of AgCl has rearranged, moving an atom of Ag by 1.6 Å. Its bare levels are that slab's, and the work is measured against it."]}, "run_times": ["structure search with the learned potential PET-MAD and D3 (196 atoms): 324 s on 16 vCPUs (AMD EPYC).", "r²SCAN+rVV10 potentials and edges of a bulk crystal in our DFT code, 2 runs (2 to 10 atoms): 7 s each on 16 vCPUs (AMD EPYC, Intel Xeon).", "HSE06 band edges of a bulk crystal in our DFT code, 2 runs (2 to 10 atoms): 9 to 13 s each on 16 vCPUs (AMD EPYC, Intel Xeon).", "r²SCAN+rVV10 relaxation of a slab in our DFT code, 3 runs (96 to 196 atoms): 131 to 1,465 s each on 16 vCPUs (AMD EPYC, Intel Xeon).", "r²SCAN+rVV10 single point of a slab in our DFT code (196 atoms): 246 s on 60 vCPUs (Intel Xeon).", "r²SCAN+rVV10 single point of a slab in our DFT code, 2 runs (96 to 100 atoms): 109 to 392 s each on 16 vCPUs (AMD EPYC, Intel Xeon)."]}